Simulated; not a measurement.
{"formula": "CsIn(CO3)2", "space_group": "R-3", "property": "band gap", "method": {"name": "HSE06, without phonons or spin–orbit coupling, but for the values that name the coupling", "program": "dft", "known_error": "In our tests on crystals other than halides to which it gave 4 to 6 eV, HSE06 missed 14 measured band gaps by 0.4 eV on average, nearly always too narrow, and 28 edges of absorption by as much, either way."}, "notes": ["Coordinates of k are in the reciprocal axes of the conventional cell."], "structure": {"cell": {"a": 4.999, "c": 21.054}, "sites": [["Cs", "3a", 0, 0, 0], ["In", "3b", 0, 0, 0.5], ["C", "6c", 0, 0, 0.2234], ["O", "18f", 0.0391, 0.2744, 0.2253]], "relaxed_in": "r²SCAN", "starting_structure": "a guess, made by putting other elements into another crystal's structure, and relaxing or resizing it with learned potentials"}, "values": {"band_gap_eV": 5.29, "gap_type": "indirect", "valence_top_at": "zone-boundary point k = (0.5, 0, 0.5)", "conduction_bottom_at": "Γ", "least_direct_gap_eV": 5.85, "least_direct_gap_at": "Γ", "band_gap_with_spin_orbit_eV": 5.3}, "ground_state": {"method": "r²SCAN", "program": "dft", "energy_above_hull_meV_per_atom": 0, "band_gap_eV": 4.07, "magnetic_order": "none"}, "notes_on_the_results": {"notes": ["The gap with spin–orbit coupling is HSE06's, plus the 0.01 eV that the coupling adds to the gap in r²SCAN on this structure."]}, "run_times": {"this_property": ["HSE06 single point (10 atoms, 32 k-points): 5 s on 16 vCPUs (Intel Xeon).", "r²SCAN+SOC single point with band energies (10 atoms, 81 k-points, with a search for the band edges over many further k-points): 7 s on 16 vCPUs (Intel Xeon).", "Together these used 3.2 vCPU-minutes.", "Of these, the runs added for a study of the band edges with spin–orbit coupling (methods run: r²SCAN+SOC) used 1.9 vCPU-minutes.", "A calculation may also rest on runs that weren't added for it."]}}